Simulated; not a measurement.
{"film": "amorphous In–Hf–Zn oxide (In:Hf:Zn = 3:1:2)", "defect": "an oxygen vacancy", "series": "Oxygen vacancies in amorphous In–Hf–Zn oxide (In:Hf:Zn = 3:1:2), from site to site", "method": "Plane-wave PAW DFT in our DFT code, at the one k-point (¼, ¼, ¼) and at the film's own fixed lattice. r²SCAN found the structures, with the middle of a smooth cutoff at 330 eV in the searches and then at 540 eV. HSE06, DD-PBE0 and HISS are single points at those structures, at 510 eV. DD-PBE0 has 1/ε∞ = 0.251 of exact exchange, by the film's calculated ε∞, and HISS is a double range-separated hybrid. An even number of electrons was relaxed without spin, and then tested for a lower magnetic state in r²SCAN, but in the hybrids only at saddles with a narrow gap. \"HSE06, relaxed\" is no single point, but has each structure converged again in HSE06. At each charge DFT relaxed starting structures about the site, and for a full shell that stayed there a learned potential proposed more. The lowest form at the site was taken, which needn't be the lowest in the cell. Where hops were searched, it then settled, step by step, into any lower minimum that it reaches with its electrons kept, either over less than 0.2 eV or, if that minimum is no hop away, by a way no higher than its lowest hop. Values are for the settled form unless they say otherwise. A vacancy lies at that O site of the perfect film which is left over when all O are matched to those by the least movement, so it can move while trapped electrons stay on some of the same metals. An ionised one often settles at another site, and its main level then includes that move. Annealing, which wasn't done, would let an ionised one find lower sites and the glass close up further about it, and so raise its levels. Where no other start held two electrons, some moved metals or an O by 1 to 3 Å to make room for them, and how fast such a form arises is unknown. A hop moves an O or H by over 1.5 Å to another site, or changes what an H is bonded to. It keeps any trapped electrons at every minimum and saddle on its way, and in r²SCAN has a barrier back of at least 0.15 eV. Its barrier is r²SCAN's highest saddle over the start, with no zero-point energy or correction for images. Where it has several, those within 0.1 eV of that one were tested too, and some lower ones, as where its prefactor is large. Its rate adds the waiting time over any of them that lengthens the wait by a quarter or more in some method. An untested one may still be the slowest. A rate is along that one way, and counts no time in any minimum but the start. A hop's end may fall further. A single hop may be undone, so these aren't the activation energies of diffusion. Climbing-image nudged elastic bands (NEBs) ran towards the likeliest neighbouring minima. A saddle was sought at each hump, and any that converged was relaxed down both sides, until saddles, or NEBs with no hump, joined the two ends, or a few rounds had run. The lowest hops found are given, with each sort of end in turn. Rates are from harmonic transition-state theory with quantum modes and no thermal expansion, times Skodje and Truhlar's tunnelling factor for a parabolic barrier. A prefactor is one saddle's rate divided by exp(−barrier/kT), so it includes the zero-point energy, which the barrier leaves out. Every method's rate has r²SCAN's prefactor, in which any other mode within 15 cm⁻¹ of zero counts as 15. The modes are the whole cell's, at the lower cutoff. Structures and charges are r²SCAN's. A metal counts as bonded to O and to H within 2.65 and 2.45 Å for In, 2.75 and 2.45 Å for Hf and 2.5 and 2.25 Å for Zn. A bond to O is broken or made if it passes that by 0.15 Å on both sides. Coordinates are in Å from the O, the vacant site, the H or the middle of two H.", "film's_making": "The film is modelled by 6 cubic and periodic cells of 145 atoms, with no surface and no hydrogen of their own. They're fully oxidised (In at +3, Hf at +4, Zn at +2), so no cation dopes them, and they have no carriers. A learned potential cooled each from a melt, at 30 K/ps from 1,900 to 700 K, at no pressure. Its cations began mixed at random, and cells so small can't show whether they would separate. 1 more of this film's cells was dropped for beginning to crystallise. r²SCAN relaxed the cells to zero pressure, though a cube keeps a shear stress, mostly of 1 to 2 GPa, and aged them: it put a vacancy (neutral, and +2) or a proton at each O, or a hydride beside each metal atom, relaxed, undid that and relaxed again, and kept forms that were over 0.04 eV lower with no O–O or metal–metal bond. A wider search can still find lower ones. A sputtered or ALD film isn't made so, and its structure may differ.", "known_errors": "A random sample of defects was repeated, across some tens of amorphous oxides of In or Sn with various other cations. At the same structures, 55 r²SCAN barriers differed in VASP by 0.04 eV (root mean square; 5% of their mean). Against the RPA at the same structures, 227 barriers differed by 14% of their mean in r²SCAN, 8% in HSE06, 7% in DD-PBE0 and 18% in HISS (root mean squares). On average r²SCAN's were 7% lower, and HISS's 7% higher. The following tests are of the same methods in amorphous In–Ga–Zn oxides, and not in this film. At 34 sites r²SCAN's search was repeated with twice the effort and another seed. Of their 50 lowest barriers, 37 stayed within 0.05 eV. The rest moved by a median of 24%, and three several-fold, mostly as the defect began in another form. At the full cutoff and with opposite finite differences, 12 hops' r²SCAN prefactors moved by 0.08 of a decade (root mean square; 20%), but the harmonic approximation itself wasn't tested. Converged again in cells eight times as large, in r²SCAN at the lower cutoff, 61 barriers moved by 0.10 eV (root mean square; 12% of their mean), and most where the defect rearranges the film widely. Nine more had saddles whose filled level lay over r²SCAN's conduction edge or within 0.3 eV of it, and at least four of those ionised. Even with their electrons kept at the defect, the nine fell by 25% on average (17% in HSE06 at those structures), and two by over 75%. ", "lab_check": "Nothing that this method gives for defects in this film has been checked against measurements. Against six measured amorphous oxides with Sn or Mg, HSE06's gaps were on average 31% too narrow, and HISS's and DD-PBE0's 12 and 15% off (root mean squares). What follows is of the same method in oxides of In, Ga and Zn alone. We found no measured barrier or rate that is known to be this defect's, so these values are unchecked. Models of films' anneals and transistors' drift that were built on like calculations have missed their tests against measurements.", "cell": {"atoms": "In30 Hf10 Zn20 O85", "side_Å": 12.2, "film's_density_g/cm³": 7.16}, "site": "cell 1, site 80 (In4), an O that was chosen at random, apart from its cell's others", "charges": [{"charge": "+2", "start": {"vacant_O_site_in_the_perfect_film": {"its_metals_(and_how_many_O_each_has)": "In at 2.12 Å (6 O), In at 2.20 Å (6 O), In at 2.21 Å (6 O), In at 2.30 Å (6 O)", "Bader_charge_e": -1.28, "electron's_potential_energy_over_the_mean_at_O_eV": -0.07}}, "search": "13 relaxations at neighbouring places, 22 NEBs and 22 saddles", "hops": [{"hop": "the vacancy moves", "saddles_on_the_way": 2, "film's_change": {"furthest_move": "O by 1.95 Å", "move_over_0.5_Å": "4 O, 2 Zn and 2 In", "bonds_broken": "6 In–O and 3 Zn–O", "bonds_made": "2 In–O, 1 Hf–O and 2 Zn–O"}, "saddle": {"its_unstable_mode_moves_most": "O", "moving_O's_metals": "In at 2.01 Å (5 O), In at 2.10 Å (5 O)", "atoms_within_3.5_Å_of_the_moving_O_xyz": "O 0.00 0.00 0.00; In 1.22 -1.48 -0.62; In 0.34 2.05 -0.31; O -1.68 1.97 0.37; In -2.61 0.39 -0.72; In -1.59 0.82 2.17; O -2.53 -0.81 0.99; O 2.17 2.01 0.80; O 1.21 -0.54 -2.79; O 1.98 -2.35 1.27; O -0.50 -3.08 1.27; In 0.50 -1.87 2.77; O -1.86 1.51 -2.44; O 3.31 -0.72 -0.66; O -1.77 -2.62 -1.48", "imaginary_wavenumber_cm⁻¹": 70}, "end": {"metals_about_the_emptied_site": "In4Hf"}, "end_over_the_start_eV": {"r²SCAN": 0.06, "HSE06": 0.02, "DD-PBE0": 0.01, "HISS": -0.01, "HSE06, relaxed": 0.02}, "barrier_eV": {"r²SCAN": 0.24, "HSE06": 0.19, "DD-PBE0": 0.19, "HISS": 0.17, "HSE06, relaxed": 0.18}, "barrier's_range_across_methods": {"eV": 0.06, "percent_of_their_mean": 34}, "zero-point_change_eV": 0.0, "rates": {"100 °C": {"prefactor_THz": 1.8, "log10_of_the_rate_per_second": {"r²SCAN": 9.0, "HSE06": 9.7, "DD-PBE0": 9.8, "HISS": 9.9, "HSE06, relaxed": 9.8}, "range_in_decades": 0.9}, "250 °C": {"prefactor_THz": 1.8, "log10_of_the_rate_per_second": {"r²SCAN": 10.0, "HSE06": 10.5, "DD-PBE0": 10.5, "HISS": 10.6, "HSE06, relaxed": 10.5}, "range_in_decades": 0.6}, "400 °C": {"prefactor_THz": 1.8, "log10_of_the_rate_per_second": {"r²SCAN": 10.5, "HSE06": 10.9, "DD-PBE0": 10.9, "HISS": 11.0, "HSE06, relaxed": 10.9}, "range_in_decades": 0.5}}}, {"hop": "the vacancy moves", "saddles_on_the_way": 2, "at_the_highest": "a rearrangement on the way", "film's_change": {"furthest_move": "O by 1.72 Å", "move_over_0.5_Å": "10 O, 5 In, 6 Zn and 1 Hf", "bonds_broken": "7 In–O, 1 Hf–O and 5 Zn–O", "bonds_made": "7 In–O, 3 Hf–O and 6 Zn–O"}, "saddle": {"its_unstable_mode_moves_most": "O", "moving_O's_metals": "Hf at 1.99 Å (6 O), In at 2.14 Å (6 O), In at 2.63 Å (5 O)", "atoms_within_3.5_Å_of_the_moving_O_xyz": "O 0.00 0.00 0.00; Hf 0.36 1.66 1.03; In -0.56 -0.50 -2.00; O 0.10 -2.42 1.04; In 1.64 -2.03 -0.30; O 0.35 2.84 -0.66; Zn 1.70 1.85 -1.60; Hf -2.14 -1.95 0.79; O -1.68 1.83 1.70; O 2.52 1.54 0.63; O 1.18 0.50 -2.78; Zn -2.68 1.50 -0.13; O -2.03 1.12 -2.04; O -2.02 -2.03 -1.21; O 0.97 0.90 2.85; O 0.62 -2.39 -2.01; In 0.57 -1.25 2.89; O -1.54 -1.16 2.69; O -3.19 -0.22 0.89"}, "end": {"metals_about_the_emptied_site": "In3"}, "end_over_the_start_eV": {"r²SCAN": 0.38, "HSE06": 0.65, "DD-PBE0": 0.65, "HISS": 0.96, "HSE06, relaxed": 0.65}, "barrier_eV": {"r²SCAN": 0.79, "HSE06": 1.06, "DD-PBE0": 1.06, "HISS": 1.35, "HSE06, relaxed": 1.07}, "barrier's_range_across_methods": {"eV": 0.56, "percent_of_their_mean": 52}, "notes": ["It has no rates, as the start or the saddle has another imaginary mode, or the saddle none."]}, {"hop": "the vacancy moves", "saddles_on_the_way": 1, "film's_change": {"furthest_move": "O by 2.36 Å", "move_over_0.5_Å": "4 O, 2 Zn and 1 In", "bonds_broken": "3 In–O and 4 Zn–O", "bonds_made": "3 In–O, 1 Hf–O and 1 Zn–O"}, "saddle": {"its_unstable_mode_moves_most": "O", "moving_O's_metals": "In at 1.99 Å (4 O), In at 2.07 Å (5 O), In at 2.21 Å (6 O)", "atoms_within_3.5_Å_of_the_moving_O_xyz": "O 0.00 0.00 0.00; In 1.42 1.35 -0.32; In -1.86 -0.55 -0.75; In -0.52 -0.20 2.13; O 1.76 -0.81 1.74; O -1.73 -1.67 1.06; O -1.21 0.76 -2.49; In 1.87 -2.25 0.00; O 0.65 1.50 2.81; O -3.12 1.00 -0.20; O 1.81 -1.22 -2.49; O 1.68 1.84 -2.36; In 0.62 0.25 -3.38", "imaginary_wavenumber_cm⁻¹": 77}, "end": {"metals_about_the_emptied_site": "In3Zn"}, "end_over_the_start_eV": {"r²SCAN": 0.64, "HSE06": 0.63, "DD-PBE0": 0.63, "HISS": 0.6, "HSE06, relaxed": 0.61}, "barrier_eV": {"r²SCAN": 0.86, "HSE06": 0.86, "DD-PBE0": 0.86, "HISS": 0.86, "HSE06, relaxed": 0.83}, "barrier's_range_across_methods": {"eV": 0.03, "percent_of_their_mean": 4}, "zero-point_change_eV": 0.01, "rates": {"100 °C": {"prefactor_THz": 13.0, "log10_of_the_rate_per_second": {"r²SCAN": 1.4, "HSE06": 1.4, "DD-PBE0": 1.5, "HISS": 1.5, "HSE06, relaxed": 1.9}, "range_in_decades": 0.4}, "250 °C": {"prefactor_THz": 14.0, "log10_of_the_rate_per_second": {"r²SCAN": 4.8, "HSE06": 4.8, "DD-PBE0": 4.9, "HISS": 4.9, "HSE06, relaxed": 5.1}, "range_in_decades": 0.3}, "400 °C": {"prefactor_THz": 15.0, "log10_of_the_rate_per_second": {"r²SCAN": 6.7, "HSE06": 6.7, "DD-PBE0": 6.7, "HISS": 6.7, "HSE06, relaxed": 6.9}, "range_in_decades": 0.2}}}]}, {"charge": "0", "start": {"vacant_O_site_in_the_perfect_film": {"its_metals_(and_how_many_O_each_has)": "In at 2.12 Å (6 O), In at 2.20 Å (6 O), In at 2.21 Å (6 O), In at 2.30 Å (6 O)", "Bader_charge_e": -1.28, "electron's_potential_energy_over_the_mean_at_O_eV": -0.07}, "trapped_electrons": {"of_the_highest_filled_level": "In with 3 O has 30% (and gains 0.86 e), In with 5 O has 6% (and gains 0.22 e)", "closest_of_those_metals": "In–In at 3.13 Å, against 3.37 in the perfect film"}}, "search": "14 relaxations at neighbouring places, 23 NEBs and 19 saddles", "ionising": "It can give electrons to the conduction band. In r²SCAN the lowest such way found has its top 0.33 eV over the start. That is only an upper bound, and has no rate, since the band lies well over its true edge at this k-point. That way is lower than any hop that was found at this charge, so in r²SCAN it would probably ionise first.", "hops": [{"hop": "the O about it rearrange, while its electrons stay on the same metal", "saddles_on_the_way": 3, "film's_change": {"furthest_move": "O by 2.19 Å", "move_over_0.5_Å": "7 O, 1 In, 3 Zn and 1 Hf", "bonds_broken": "8 In–O, 1 Hf–O and 2 Zn–O", "bonds_made": "8 In–O, 1 Hf–O and 4 Zn–O"}, "saddle": {"its_unstable_mode_moves_most": "O", "moving_O's_metals": "In at 2.06 Å (5 O), In at 2.07 Å (5 O), In at 2.19 Å (6 O)", "atoms_within_3.5_Å_of_the_moving_O_xyz": "O 0.00 0.00 0.00; In 1.16 0.08 -1.70; In -1.63 -0.55 1.15; In 1.28 1.07 1.41; O -0.69 1.05 2.28; O 2.01 1.74 -0.64; O -0.41 -1.11 -2.59; In -2.25 -0.34 -2.08; O -2.77 -1.48 -0.39; O 2.60 -1.35 -1.35; In 2.08 -2.28 1.36", "imaginary_wavenumber_cm⁻¹": 68}, "end": {"trapped_electrons": {"of_the_highest_filled_level": "In with 3 O has 36% (and gains 0.97 e)"}, "metals_about_the_emptied_site": "In3Zn"}, "end_over_the_start_eV": {"r²SCAN": 0.49, "HSE06": 0.46, "DD-PBE0": 0.46, "HISS": 0.49, "HSE06, relaxed": 0.48}, "barrier_eV": {"r²SCAN": 0.87, "HSE06": 0.9, "DD-PBE0": 0.89, "HISS": 0.96, "HSE06, relaxed": 0.92}, "barrier's_range_across_methods": {"eV": 0.09, "percent_of_their_mean": 10}, "zero-point_change_eV": -0.04, "rates": {"100 °C": {"prefactor_THz": 23.0, "log10_of_the_rate_per_second": {"r²SCAN": 1.6, "HSE06": 1.3, "DD-PBE0": 1.3, "HISS": 0.4, "HSE06, relaxed": 1.0}, "range_in_decades": 1.3}, "250 °C": {"prefactor_THz": 22.0, "log10_of_the_rate_per_second": {"r²SCAN": 5.0, "HSE06": 4.7, "DD-PBE0": 4.7, "HISS": 4.1, "HSE06, relaxed": 4.5}, "range_in_decades": 0.9}, "400 °C": {"prefactor_THz": 21.0, "log10_of_the_rate_per_second": {"r²SCAN": 6.8, "HSE06": 6.6, "DD-PBE0": 6.6, "HISS": 6.1, "HSE06, relaxed": 6.5}, "range_in_decades": 0.7}}}]}], "note_on_the_runs": "A run of rough relaxations has up to four, with the time of all and the steps of the longest.", "run_times": ["rough r²SCAN relaxations of a search, in our DFT code, 8 runs (144 atoms): 176 to 939 s each on 4 vCPUs (AMD EPYC, Intel Xeon).", "rough r²SCAN bands, with their saddles and descents, in our DFT code, 45 runs (144 atoms): 247 to 4,670 s each on 4 vCPUs (AMD EPYC, AMD EPYC 9755, Intel Xeon).", "r²SCAN saddle search and single point, in our DFT code, 5 runs (144 atoms): 325 to 372 s each on 8 vCPUs (AMD EPYC, AMD EPYC 9755, Intel Xeon).", "single points in HSE06, DD-PBE0, HISS, with the search for lower states, in our DFT code, 7 runs (144 atoms): 45 to 112 s each on one H100.", "HSE06 saddle search and single point, in our DFT code, 3 runs (144 atoms): 30 to 39 s each on one H100.", "r²SCAN relaxation and single point, in our DFT code, 4 runs (144 atoms): 266 to 507 s each on 8 vCPUs (AMD EPYC 9755, Intel Xeon).", "HSE06 relaxation and single point, in our DFT code, 4 runs (144 atoms): 23 to 59 s each on one H100.", "the whole cell's rough r²SCAN force constants, by finite differences, in our DFT code, 7 runs (144 atoms): 138 to 213 s each on one H100.", "HSE06 saddle search and single point, in our DFT code (144 atoms): 1,437 s on 16 vCPUs (Intel Xeon).", "single points in HSE06, DD-PBE0, HISS, with the search for lower states, in our DFT code (144 atoms): 1,354 s on 16 vCPUs (Intel Xeon).", "single points in r²SCAN, HSE06, DD-PBE0, HISS, with the search for lower states, in our DFT code, 2 runs (144 atoms): 50 to 95 s each on one H100."]}